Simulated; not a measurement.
{"series": "Pairs of C on a site of B with a defect on a site of B in zinc-blende BN, at the charge -2", "what_changes": "the partner", "about": "These values are gathered from the members' own records, and the series may have further members that aren't given here. A pair of members is compared in the methods that have both. The methods disagree on it if two put it in opposite orders, each by more than any stated margin, and it's otherwise too close to tell if one is within that margin. Signs are counted likewise. A percentage is null where the mean size is within the margin. Agreement between methods doesn't show that they're right.", "quantities": [{"quantity": "the relaxation volume with the Fermi level tied to the valence band's edge, in Å³", "methods_and_checks": ["Plane-wave PAW DFT, from supercells' stresses, with each method on its own lattice. Against measurements, and as a share of their mean size, HSE06 missed the volumes of 12 dopants in Si, Ge, GaAs and diamond by 20% on average, the pressure shifts of 16 levels in Si, Ge, GaAs and InP by 19%, and the traceless dipoles of 6 defects in Si and diamond by 26%, with every clear sign right. Most of those levels' shifts are largely the band's own. No other host was checked, and so no oxide or nitride."], "members": [{"member": "Be on a site of B", "note": "In the search this pair lay above its separated parts at every Fermi level, so it isn't bound, and would last only while they can't move.", "HSE06": 6.5, "DD-r²SCAN": 6.6, "r²SCAN": 6.7}, {"member": "Mg on a site of B", "HSE06": 13.9, "DD-r²SCAN": 13.9, "r²SCAN": 14.2}, {"member": "a vacancy of B", "HSE06": 1.3, "DD-r²SCAN": 1.3, "r²SCAN": 1.4}], "agreement": {"margin": 0.7, "all methods": {"on_each_member's_sign": {"agree": 3, "disagree": 0}, "on_each_pair's_order": {"agree": 3, "disagree": 0}}, "DD-r²SCAN against HSE06": {"on_each_member's_sign": {"agree": 3, "disagree": 0}, "on_each_pair's_order": {"agree": 3, "disagree": 0}, "mean_difference": 0.0333, "mean_absolute_difference_as_percent_of_the_mean_size": 0.5, "mean_absolute_difference_in_changes_between_members_as_percent_of_their_mean_size": 0.8}, "r²SCAN against HSE06": {"on_each_member's_sign": {"agree": 3, "disagree": 0}, "on_each_pair's_order": {"agree": 3, "disagree": 0}, "mean_difference": 0.2, "mean_absolute_difference_as_percent_of_the_mean_size": 2.8, "mean_absolute_difference_in_changes_between_members_as_percent_of_their_mean_size": 1.6}}}]}